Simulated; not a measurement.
{"series": "Adsorption of butyl compounds, BuX, on bare Cu₂O(111)", "what_changes": "the head group X", "about": "These values are gathered from the members' own records, and the series may have further members that aren't given here. A pair of members is compared in the methods that have both. The methods disagree on it if two put it in opposite orders, each by more than any stated margin, and it's otherwise too close to tell if one is within that margin. Signs are counted likewise. A percentage is null where the mean size is within the margin. Agreement between methods doesn't show that they're right.", "quantities": [{"quantity": "adsorption energy, in eV", "methods_and_checks": ["Plane-wave PAW DFT, with one adsorbate in a periodic slab's cell. A learned potential proposed the poses, r²SCAN+rVV10 relaxed the best, and the other functionals took its lowest structure, which they relaxed again on metals and left as it was elsewhere, so another form may be lower in them. Each value is for the lowest structure found in which the adsorbate stays whole, counted from the clean slab and the free adsorbate, and is negative for binding. A member that reacted in every start, or in effect in its lowest structure, is missing. Reactions weren't searched for and no barrier was calculated, so a member with no remark on a lower product may be only metastable too. Members can also differ in their cell, as each one's coverage shows, and unlike surfaces in their slab's thickness and in how fully they're ended."], "members": [{"member": "BuNH2", "note": "0.8 per nm²; N bonded to the surface's Cu at 1.92 Å; counted from another form of the clean slab, 0.11 eV below its first in r²SCAN+rVV10", "r²SCAN+rVV10": -2.07, "rev-vdW-DF2": -1.87, "RPBE-D3": -2.15, "HSE06-D3": -2.19, "ωB97M-V": -2.22}, {"member": "BuOH", "note": "0.8 per nm²; O bonded to the surface's Cu at 1.92 Å, hydrogen-bonded; counted from another form of the clean slab, 0.11 eV below its first in r²SCAN+rVV10", "r²SCAN+rVV10": -1.51, "rev-vdW-DF2": -1.29, "RPBE-D3": -1.47, "HSE06-D3": -1.61, "ωB97M-V": -1.68}, {"member": "BuSH", "note": "0.8 per nm²; S bonded to the surface's Cu at 2.16 Å; counted from another form of the clean slab, 0.11 eV below its first in r²SCAN+rVV10; its class is unchecked against measurements", "r²SCAN+rVV10": -1.83, "rev-vdW-DF2": -1.59, "RPBE-D3": -1.96, "HSE06-D3": -2.0, "ωB97M-V": -1.89}, {"member": "BuPO3H2", "note": "0.8 per nm²; O bonded to the surface's Cu at 1.82 Å, hydrogen-bonded; counted from another form of the clean slab, 0.12 eV below its first in r²SCAN+rVV10; its class is unchecked against measurements", "r²SCAN+rVV10": -2.49, "rev-vdW-DF2": -2.19, "RPBE-D3": -2.4, "HSE06-D3": -2.78, "ωB97M-V": -2.77}], "agreement": {"margin": 0.05, "all methods": {"on_each_member's_sign": {"agree": 4, "disagree": 0}, "on_each_pair's_order": {"agree": 6, "disagree": 0}}, "rev-vdW-DF2 against r²SCAN+rVV10": {"on_each_member's_sign": {"agree": 4, "disagree": 0}, "on_each_pair's_order": {"agree": 6, "disagree": 0}, "mean_difference": 0.24, "mean_absolute_difference_as_percent_of_the_mean_size": 12.2, "mean_absolute_difference_in_changes_between_members_as_percent_of_their_mean_size": 10.1}, "RPBE-D3 against r²SCAN+rVV10": {"on_each_member's_sign": {"agree": 4, "disagree": 0}, "on_each_pair's_order": {"agree": 6, "disagree": 0}, "mean_difference": -0.02, "mean_absolute_difference_as_percent_of_the_mean_size": 4.3, "mean_absolute_difference_in_changes_between_members_as_percent_of_their_mean_size": 24.5}, "HSE06-D3 against r²SCAN+rVV10": {"on_each_member's_sign": {"agree": 4, "disagree": 0}, "on_each_pair's_order": {"agree": 6, "disagree": 0}, "mean_difference": -0.17, "mean_absolute_difference_as_percent_of_the_mean_size": 8.6, "mean_absolute_difference_in_changes_between_members_as_percent_of_their_mean_size": 19.5}, "ωB97M-V against r²SCAN+rVV10": {"on_each_member's_sign": {"agree": 4, "disagree": 0}, "on_each_pair's_order": {"agree": 6, "disagree": 0}, "mean_difference": -0.165, "mean_absolute_difference_as_percent_of_the_mean_size": 8.4, "mean_absolute_difference_in_changes_between_members_as_percent_of_their_mean_size": 21.4}}}]}